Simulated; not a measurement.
{"material": "P-3m1 BaMg₂As₂(0001) on Fddd Sc₂Se₃(001)", "family": "junctions of semiconductors and insulators", "design": {"substrate": "Sc2Se3", "film": "BaMg2As2", "fit": 1}, "method": "One abrupt interface between two stoichiometric slabs in vacuum, at 0 K, with the film strained to the substrate. Indices are on the axes of each space group's standard setting. Each crystal was relaxed beforehand in r²SCAN+rVV10 in VASP. The learned potential PET-MAD ranked its faces and endings, and with D3 chose the arrangement, and but for magnetic metals and some other magnets set the film's thinning and inner displacements and each slab's far face, which DFT holds as they are. r²SCAN+rVV10 in our DFT code (PAW, 480 eV, dipole correction) relaxed up to 6 Å on each side of the interface, and the same atoms of each slab alone, for up to three pairs of endings. The values are those of the pair with the highest work of separation less the cost of its two cuts, which is the potential's less what the bare slabs gain in DFT. Band edges are those of the unstrained bulk crystals in HSE06, plus any spin–orbit shift from r²SCAN in VASP, lined up by the atoms' potentials in each slab's middle, and followed to the interface along any field there.", "check_against_measurements": {"summary": "The valence offsets were compared with published measurements on 103 pairs, whatever face was measured, and the conduction offsets on 40, many of them derived from measured gaps. They were 0.91 and 0.93 eV off (root mean square). Half of the valence offsets were within 0.38 eV, but 19 missed by over 1 eV, and the worst by 3.9 eV. Sorted afterwards, those with a face that is said to be made neutral by a partly filled plane, or with a warning of a field, did no better than predicting no change, and those with a gap of over 6 eV were about 1.2 eV off. The work and the dipole are unchecked. About a fifth of the library was added after this comparison: most of its magnets, ordered alloys and semimetals, every crystal of over 24 atoms, and those with Pr, Nd or a noble gas.", "properties": {"valence offset": {"bar": "missed, with a mean error in a change of 0.92 eV, against a bar of 0.35 and 1.76 for predicting no change", "least_change_taken_as_resolved": "0.95 eV"}, "conduction offset": {"bar": "missed, with a mean error in a change of 0.70 eV, against a bar of 0.35 and 1.42 for predicting no change", "least_change_taken_as_resolved": "0.95 eV"}}}, "known_limit": "Our DFT code often warns that a k-mesh, which is shifted off Γ, lacks the crystal's symmetry. For 107 bulk crystals with that warning, the HSE06 gaps were within 0.1 eV of VASP's. Its effect on the slabs is untested.", "warnings": ["Nothing tests how far the two crystals would react in time, or whether this interface could be grown. Other faces, endings or oxygen contents can give very different values."], "substrate": {"formula": "Sc2Se3", "space_group": "Fddd", "lattice_lengths_A": [7.689, 10.84, 23.003], "face": "(001)", "cells_in_the_ending": 1, "outer_planes_before_relaxing": "ScSe₂, Sc₂Se₂ at 1.9 Å", "on_the_relaxed_bare_face": "each element's outermost atom lies at a depth of 0.0 Å for Se and 0.4 Å for Sc", "hse06_gap_eV": 1.25, "r2scan_rvv10_gap_without_spin_orbit_coupling_eV": 0.9, "spin_orbit_coupling_included": true, "bare_ionisation_energy_eV": 5.46, "bare_electron_affinity_eV": 4.21}, "film": {"formula": "BaMg2As2", "space_group": "P-3m1", "lattice_lengths_A": [4.468, 4.468, 7.729], "face": "(0001)", "cells_in_the_ending": 1, "outer_planes_before_relaxing": "Mg, As at 0.8 Å, Ba at 2.9 Å", "on_the_relaxed_bare_face": "each element's outermost atom lies at a depth of 0.0 Å for Mg, 0.6 Å for As and 2.7 Å for Ba", "note": "The lattice lengths are the unstrained crystal's, and the bare levels the strained film's.", "hse06_gap_eV": 1.57, "r2scan_rvv10_gap_without_spin_orbit_coupling_eV": 1.4, "spin_orbit_coupling_included": true, "bare_ionisation_energy_eV": 4.38, "bare_electron_affinity_eV": 2.81}, "fit": "7 cells of BaMg₂As₂(0001) on 3 of Sc₂Se₃(001), with [1-100] along [100], in 125.0 Å² and 225 atoms; the film is strained by +4.0% and −0.7% in the plane and −0.8% along its normal", "values": {"valence_offset_eV": 0.32, "conduction_offset_eV": 0.65, "work_of_separation_J_per_m2": 0.67, "shortest_distance_across_A": 2.54, "interface_dipole_eV": -0.75, "alignment": "staggered (type II), with the lower conduction edge in Sc₂Se₃ and the higher valence edge in BaMg₂As₂"}, "standard_errors": {}, "definitions": {"valence_offset_eV": "The film's valence edge less the substrate's.", "conduction_offset_eV": "The film's conduction edge less the substrate's.", "work_of_separation_J_per_m2": "The energy to part the interface into two relaxed slabs, with the film still strained.", "shortest_distance_across_A": "The shortest distance between an atom of the substrate and one of the film.", "interface_dipole_eV": "How far joining raises the film's levels against the substrate's, from where a common vacuum level puts them."}, "search": ["the learned potential PET-MAD, with D3's dispersion, relaxed 32 placings, and has a work of separation of 0.73 J/m² for this one", "Sc₂Se₃ ends, before relaxing and in one cell of its face, in ScSe₂, Sc₂Se₂ at 1.9 Å", "BaMg₂As₂ ends, before relaxing and in one cell of its face, in Mg, As at 0.8 Å, Ba at 2.9 Å"], "other_endings": [], "bonding": "shortest distance across 2.54 Å (Mg–Se, the film's atom first); contacts within 1.17 times their covalent radii and 0.7 Å of both atoms' shortest: Mg–Se 4.8 per nm² at 2.54–2.91 Å, As–Sc 2.4 per nm² at 2.90–3.02 Å, Mg–Sc 2.4 per nm² at 3.15–3.19 Å", "structure": {"cell_A": [[-4.448, 6.271, 0.0], [-11.039, -12.543, 0.0], [0.0, 0.0, 57.6]], "symbols": "Sc Se Se Sc Se Se Sc Se Se Sc Sc Se Se Sc Se Se Sc Se Se Sc Sc Se Se Sc Se Se Sc Se Se Sc Sc Se Se Sc Se Se Sc Se Se Sc Sc Se Se Sc Se Se Sc Se Se Sc Sc Se Se Sc Se Se Sc Se Se Sc Sc Se Se Sc Se Se Sc Se Se Sc Sc Se Se Sc Se Se Sc Se Se Sc Sc Se Se Sc Se Se Sc Se Se Sc Sc Se Se Sc Se Se Sc Se Se Sc Sc Se Se Sc Se Se Sc Se Se Sc Sc Se Se Sc Se Se Sc Se Se Sc Mg As Ba As Mg Mg As Ba As Mg Mg As Ba As Mg Mg As Ba As Mg Mg As Ba As Mg Mg As Ba As Mg Mg As Ba As Mg Mg As Ba As Mg Mg As Ba As Mg Mg As Ba As Mg Mg As Ba As Mg Mg As Ba As Mg Mg As Ba As Mg Mg As Ba As Mg Mg As Ba As Mg Mg As Ba As Mg Mg As Ba As Mg Mg As Ba As Mg Mg As Ba As Mg Mg As Ba As Mg Mg As Ba As Mg", "substrate_atoms": 120, "positions_from_the_learned_potential_A": [[-4.42, -3.13, 7.04], [-2.35, -1.66, 6.67], [-6.5, -4.62, 6.67], [-5.55, 3.14, 8.53], [-7.74, 1.52, 8.68], [-5.56, -1.52, 8.68], [-3.32, 0.01, 8.54], [-6.62, -4.67, 10.49], [-2.22, -1.61, 10.49], [-4.42, -3.14, 10.58], [-7.74, -3.14, 12.44], [-5.53, -1.6, 12.46], [-7.76, 1.6, 12.46], [-6.65, 0.0, 14.32], [-2.2, -1.58, 14.35], [-6.64, -4.69, 14.35], [-4.42, -3.14, 14.37], [-7.72, 1.55, 16.23], [-5.57, -1.55, 16.23], [-7.74, -3.14, 16.26], [-8.84, -6.27, 18.19], [-6.66, -4.69, 18.21], [-2.18, -1.58, 18.21], [-5.52, -6.27, 20.07], [-5.54, -1.55, 20.1], [-7.75, 1.55, 20.1], [-7.74, -3.14, 20.12], [-2.21, -1.53, 21.98], [-6.63, -4.74, 21.98], [-0.0, -0.0, 22.01], [-9.97, -0.0, 23.92], [-7.79, 1.55, 23.91], [-5.51, -1.56, 23.88], [-4.45, -3.05, 25.82], [-6.53, -4.77, 25.97], [-2.35, -1.38, 25.97], [-6.66, -0.03, 25.74], [-5.51, -1.49, 27.71], [-7.72, 1.62, 27.54], [-9.67, -0.16, 27.73], [-13.27, -9.4, 7.04], [-11.19, -7.93, 6.67], [-4.3, 1.65, 6.67], [-9.94, -9.4, 8.53], [-1.09, 1.52, 8.68], [-14.4, -7.79, 8.68], [-12.16, -6.27, 8.54], [-4.42, 1.61, 10.49], [-11.06, -7.88, 10.49], [-2.23, 3.14, 10.58], [-5.55, 3.14, 12.44], [-3.33, 4.67, 12.46], [-12.15, -10.94, 12.46], [-0.0, 0.0, 14.32], [-11.04, -7.85, 14.35], [-4.45, 1.58, 14.35], [-2.22, 3.14, 14.37], [-12.12, -10.99, 16.23], [-3.37, 4.72, 16.23], [-5.55, 3.14, 16.26], [-6.64, -0.0, 18.19], [-4.47, 1.58, 18.21], [-11.02, -7.85, 18.21], [-3.32, 0.0, 20.07], [-3.35, 4.72, 20.1], [-1.1, 1.55, 20.1], [-5.55, 3.14, 20.12], [-11.06, -7.8, 21.98], [-4.43, 1.53, 21.98], [-8.84, -6.27, 22.01], [-3.32, 0.0, 23.88], [-1.13, 1.57, 23.88], [-14.38, -7.77, 23.93], [-13.25, -9.4, 25.73], [-4.53, 1.71, 25.65], [-11.02, -7.93, 25.79], [-0.07, 0.08, 25.83], [-3.4, 4.69, 27.53], [-1.22, 1.6, 27.71], [-3.62, 0.42, 27.63], [-11.07, -3.13, 7.04], [-8.99, -1.66, 6.67], [-13.14, -4.62, 6.67], [-7.75, -3.13, 8.53], [-9.94, -4.75, 8.68], [-7.75, -7.79, 8.68], [-5.52, -6.27, 8.54], [-13.26, -4.67, 10.49], [-8.87, -1.61, 10.49], [-11.07, -3.14, 10.58], [-9.94, -9.41, 12.44], [-7.73, -7.87, 12.46], [-9.96, -4.67, 12.46], [-8.84, -6.27, 14.32], [-8.84, -1.58, 14.35], [-13.29, -4.69, 14.35], [-11.07, -3.14, 14.37], [-9.92, -4.72, 16.23], [-7.76, -7.82, 16.23], [-9.94, -9.41, 16.26], [0.0, 0.0, 18.19], [-13.31, -4.69, 18.21], [-8.82, -1.58, 18.21], [-12.16, -6.27, 20.07], [-7.74, -7.82, 20.1], [-9.94, -4.72, 20.1], [-9.94, -9.41, 20.12], [-8.86, -1.53, 21.98], [-13.27, -4.74, 21.98], [-6.64, 0.0, 22.01], [-12.17, -6.26, 23.92], [-9.93, -4.77, 23.98], [-7.7, -7.84, 23.96], [-11.06, -3.22, 25.86], [-13.23, -4.8, 25.97], [-8.8, -1.65, 25.79], [-8.75, -6.3, 25.88], [-7.53, -7.82, 27.7], [-10.05, -4.87, 27.69], [-12.12, -6.6, 27.73], [-8.36, -0.95, 50.93], [-7.2, 1.42, 50.38], [-5.71, -0.66, 48.21], [-8.34, -0.97, 46.13], [-7.18, 1.41, 45.33], [-8.35, -0.95, 43.44], [-7.19, 1.42, 42.65], [-5.7, -0.67, 40.56], [-8.34, -0.97, 38.46], [-7.18, 1.41, 37.67], [-8.35, -0.95, 35.78], [-7.19, 1.42, 34.98], [-5.74, -0.7, 32.9], [-8.57, -0.96, 30.35], [-7.18, 1.42, 30.01], [-12.15, -3.63, 50.93], [-10.99, -1.26, 50.38], [-9.5, -3.34, 48.21], [-12.13, -3.66, 46.13], [-10.97, -1.28, 45.33], [-12.14, -3.64, 43.44], [-10.98, -1.27, 42.65], [-9.49, -3.36, 40.56], [-12.13, -3.66, 38.46], [-10.97, -1.28, 37.67], [-12.14, -3.64, 35.78], [-10.98, -1.27, 34.98], [-9.5, -3.31, 32.88], [-12.28, -3.73, 30.92], [-6.85, -7.68, 30.19], [-8.03, -5.43, 50.93], [-6.87, -3.05, 50.38], [-5.38, -5.14, 48.21], [-8.01, -5.45, 46.13], [-6.85, -3.07, 45.33], [-8.02, -5.43, 43.44], [-6.86, -3.06, 42.65], [-5.37, -5.15, 40.56], [-8.01, -5.45, 38.46], [-6.85, -3.07, 37.67], [-8.02, -5.43, 35.78], [-6.86, -3.06, 34.98], [-5.37, -5.18, 32.87], [-7.88, -5.33, 30.92], [-6.74, -2.91, 29.9], [-0.46, -0.05, 50.93], [-10.33, -10.22, 50.38], [-13.29, -6.03, 48.21], [-0.43, -0.07, 46.13], [-10.31, -10.24, 45.33], [-0.44, -0.06, 43.44], [-10.32, -10.22, 42.65], [-13.28, -6.04, 40.56], [-0.43, -0.07, 38.46], [-10.31, -10.24, 37.67], [-0.44, -0.06, 35.78], [-10.32, -10.22, 34.98], [-13.26, -6.06, 32.87], [-0.39, -0.15, 31.05], [-10.49, -10.27, 29.9], [-11.82, -8.11, 50.93], [-10.66, -5.74, 50.38], [-9.17, -7.82, 48.21], [-11.8, -8.14, 46.13], [-10.64, -5.76, 45.33], [-11.81, -8.12, 43.44], [-10.65, -5.74, 42.65], [-9.16, -7.84, 40.56], [-11.8, -8.14, 38.46], [-10.64, -5.76, 37.67], [-11.81, -8.12, 35.78], [-10.65, -5.74, 34.98], [-9.21, -7.81, 32.88], [-11.72, -7.91, 30.35], [-10.4, -5.48, 30.18], [-4.25, -2.74, 50.93], [-3.08, -0.37, 50.38], [-6.04, 3.82, 48.21], [-4.22, -2.76, 46.13], [-3.06, -0.39, 45.33], [-4.23, -2.75, 43.44], [-3.07, -0.37, 42.65], [-6.03, 3.81, 40.56], [-4.22, -2.76, 38.46], [-3.06, -0.39, 37.67], [-4.23, -2.75, 35.78], [-3.07, -0.37, 34.98], [-5.95, 3.7, 32.96], [-4.16, -2.82, 31.06], [-2.91, -0.59, 30.53], [-4.57, 1.74, 50.93], [-3.41, 4.11, 50.38], [-1.92, 2.03, 48.21], [-4.55, 1.72, 46.13], [-3.39, 4.09, 45.33], [-4.56, 1.73, 43.44], [-3.4, 4.11, 42.65], [-1.91, 2.02, 40.56], [-4.55, 1.72, 38.46], [-3.39, 4.09, 37.67], [-4.56, 1.73, 35.78], [-3.4, 4.11, 34.98], [-1.88, 2.03, 32.9], [-4.42, 1.54, 30.35], [-3.39, 4.11, 30.01]], "relaxed_positions_A": [[-4.42, -3.13, 7.04], [-2.35, -1.66, 6.67], [-6.5, -4.62, 6.67], [-5.55, 3.14, 8.53], [-7.74, 1.52, 8.68], [-5.56, -1.52, 8.68], [-3.32, 0.01, 8.54], [-6.62, -4.67, 10.49], [-2.22, -1.61, 10.49], [-4.42, -3.14, 10.58], [-7.74, -3.14, 12.44], [-5.53, -1.6, 12.46], [-7.76, 1.6, 12.46], [-6.65, 0.0, 14.32], [-2.2, -1.58, 14.35], [-6.64, -4.69, 14.35], [-4.42, -3.14, 14.37], [-7.72, 1.55, 16.23], [-5.57, -1.55, 16.23], [-7.74, -3.14, 16.26], [-8.84, -6.27, 18.19], [-6.66, -4.69, 18.21], [-2.18, -1.58, 18.21], [-5.52, -6.27, 20.07], [-5.54, -1.55, 20.1], [-7.75, 1.55, 20.1], [-7.74, -3.14, 20.12], [-2.21, -1.53, 21.98], [-6.63, -4.74, 21.98], [0.0, 0.0, 22.01], [-9.97, -0.01, 23.94], [-7.8, 1.55, 23.9], [-5.51, -1.56, 23.88], [-4.45, -3.06, 25.83], [-6.53, -4.78, 25.98], [-2.36, -1.37, 25.98], [-6.66, -0.03, 25.75], [-5.51, -1.48, 27.7], [-7.71, 1.62, 27.54], [-9.66, -0.17, 27.76], [-13.27, -9.4, 7.04], [-11.19, -7.93, 6.67], [-4.3, 1.65, 6.67], [-9.94, -9.4, 8.53], [-1.09, 1.52, 8.68], [-14.4, -7.79, 8.68], [-12.16, -6.27, 8.54], [-4.42, 1.61, 10.49], [-11.06, -7.88, 10.49], [-2.23, 3.14, 10.58], [-5.55, 3.14, 12.44], [-3.33, 4.67, 12.46], [-12.15, -10.94, 12.46], [0.0, 0.0, 14.32], [-11.04, -7.85, 14.35], [-4.45, 1.58, 14.35], [-2.22, 3.14, 14.37], [-12.12, -10.99, 16.23], [-3.37, 4.72, 16.23], [-5.55, 3.14, 16.26], [-6.64, 0.0, 18.19], [-4.47, 1.58, 18.21], [-11.02, -7.85, 18.21], [-3.32, 0.0, 20.07], [-3.35, 4.72, 20.1], [-1.1, 1.55, 20.1], [-5.55, 3.14, 20.12], [-11.06, -7.8, 21.98], [-4.43, 1.53, 21.98], [-8.84, -6.27, 22.01], [-3.33, 0.0, 23.9], [-1.14, 1.56, 23.88], [-14.38, -7.76, 23.92], [-13.25, -9.39, 25.72], [-4.53, 1.71, 25.65], [-11.02, -7.93, 25.8], [-0.06, 0.08, 25.85], [-3.4, 4.68, 27.54], [-1.22, 1.61, 27.7], [-3.62, 0.42, 27.65], [-11.07, -3.13, 7.04], [-8.99, -1.66, 6.67], [-13.14, -4.62, 6.67], [-7.75, -3.13, 8.53], [-9.94, -4.75, 8.68], [-7.75, -7.79, 8.68], [-5.52, -6.27, 8.54], [-13.26, -4.67, 10.49], [-8.87, -1.61, 10.49], [-11.07, -3.14, 10.58], [-9.94, -9.41, 12.44], [-7.73, -7.87, 12.46], [-9.96, -4.67, 12.46], [-8.84, -6.27, 14.32], [-8.84, -1.58, 14.35], [-13.29, -4.69, 14.35], [-11.07, -3.14, 14.37], [-9.92, -4.72, 16.23], [-7.76, -7.82, 16.23], [-9.94, -9.41, 16.26], [0.0, 0.0, 18.19], [-13.31, -4.69, 18.21], [-8.82, -1.58, 18.21], [-12.16, -6.27, 20.07], [-7.74, -7.82, 20.1], [-9.94, -4.72, 20.1], [-9.94, -9.41, 20.12], [-8.86, -1.53, 21.98], [-13.27, -4.74, 21.98], [-6.64, 0.0, 22.01], [-12.16, -6.26, 23.94], [-9.93, -4.77, 23.98], [-7.7, -7.84, 23.96], [-11.06, -3.22, 25.87], [-13.22, -4.81, 25.98], [-8.79, -1.65, 25.8], [-8.75, -6.31, 25.89], [-7.53, -7.84, 27.7], [-10.04, -4.88, 27.7], [-12.12, -6.61, 27.76], [-8.36, -0.94, 50.95], [-7.2, 1.43, 50.4], [-5.71, -0.65, 48.23], [-8.34, -0.96, 46.15], [-7.18, 1.41, 45.36], [-8.35, -0.95, 43.46], [-7.19, 1.43, 42.67], [-5.7, -0.67, 40.58], [-8.34, -0.96, 38.48], [-7.18, 1.41, 37.69], [-8.35, -0.95, 35.8], [-7.19, 1.43, 35.01], [-5.74, -0.7, 32.92], [-8.58, -0.96, 30.34], [-7.18, 1.43, 30.02], [-12.15, -3.63, 50.95], [-10.99, -1.26, 50.4], [-9.5, -3.34, 48.23], [-12.13, -3.65, 46.15], [-10.97, -1.28, 45.36], [-12.14, -3.64, 43.46], [-10.98, -1.26, 42.67], [-9.49, -3.35, 40.58], [-12.13, -3.65, 38.48], [-10.97, -1.28, 37.69], [-12.14, -3.64, 35.8], [-10.98, -1.26, 35.01], [-9.5, -3.31, 32.91], [-12.29, -3.73, 30.92], [-6.86, -7.67, 30.2], [-8.04, -5.42, 50.95], [-6.87, -3.05, 50.4], [-5.39, -5.13, 48.23], [-8.01, -5.44, 46.15], [-6.85, -3.07, 45.36], [-8.02, -5.43, 43.46], [-6.86, -3.05, 42.67], [-5.38, -5.15, 40.58], [-8.01, -5.44, 38.48], [-6.85, -3.07, 37.69], [-8.02, -5.43, 35.8], [-6.86, -3.05, 35.01], [-5.37, -5.18, 32.89], [-7.88, -5.32, 30.91], [-6.74, -2.93, 29.91], [-0.46, -0.05, 50.95], [-10.33, -10.22, 50.4], [-13.29, -6.03, 48.23], [-0.43, -0.07, 46.15], [-10.31, -10.24, 45.36], [-0.44, -0.05, 43.46], [-10.32, -10.22, 42.67], [-13.28, -6.04, 40.58], [-0.43, -0.07, 38.48], [-10.31, -10.24, 37.69], [-0.44, -0.05, 35.8], [-10.32, -10.22, 35.01], [-13.26, -6.06, 32.89], [-0.39, -0.14, 31.05], [-10.48, -10.28, 29.91], [-11.82, -8.11, 50.95], [-10.66, -5.74, 50.4], [-9.17, -7.82, 48.23], [-11.8, -8.13, 46.15], [-10.64, -5.76, 45.36], [-11.81, -8.12, 43.46], [-10.65, -5.74, 42.67], [-9.16, -7.83, 40.58], [-11.8, -8.13, 38.48], [-10.64, -5.76, 37.69], [-11.81, -8.12, 35.8], [-10.65, -5.74, 35.01], [-9.2, -7.81, 32.91], [-11.72, -7.89, 30.34], [-10.41, -5.46, 30.2], [-4.25, -2.74, 50.95], [-3.08, -0.36, 50.4], [-6.04, 3.83, 48.23], [-4.22, -2.76, 46.15], [-3.06, -0.38, 45.36], [-4.23, -2.74, 43.46], [-3.07, -0.37, 42.67], [-6.03, 3.81, 40.58], [-4.22, -2.76, 38.48], [-3.06, -0.38, 37.69], [-4.23, -2.74, 35.8], [-3.07, -0.37, 35.01], [-5.95, 3.7, 32.98], [-4.16, -2.82, 31.06], [-2.9, -0.61, 30.54], [-4.57, 1.74, 50.95], [-3.41, 4.12, 50.4], [-1.93, 2.03, 48.23], [-4.55, 1.72, 46.15], [-3.39, 4.1, 45.36], [-4.56, 1.74, 43.46], [-3.4, 4.11, 42.67], [-1.92, 2.02, 40.58], [-4.55, 1.72, 38.48], [-3.39, 4.1, 37.69], [-4.56, 1.74, 35.8], [-3.4, 4.11, 35.01], [-1.87, 2.04, 32.93], [-4.42, 1.53, 30.34], [-3.4, 4.11, 30.01]], "largest_force_eV_per_A": 0.051}, "run_times": ["structure search with the learned potential PET-MAD and D3 (225 atoms): 239 s on 16 vCPUs (AMD EPYC).", "r²SCAN+rVV10 potentials and edges of a bulk crystal in our DFT code, 2 runs (5 to 20 atoms): 4 to 9 s each on 16 vCPUs (AMD EPYC).", "HSE06 band edges of a bulk crystal in our DFT code (20 atoms): 35 s on 60 vCPUs (AMD EPYC).", "HSE06 band edges of a bulk crystal in our DFT code (5 atoms): 6 s on 16 vCPUs (AMD EPYC).", "r²SCAN+rVV10 relaxation of a slab in our DFT code, 3 runs (105 to 225 atoms): 54 to 1,095 s each on 16 vCPUs (Intel Xeon).", "r²SCAN+rVV10 single point of a slab in our DFT code (225 atoms): 298 s on 60 vCPUs (Intel Xeon).", "r²SCAN+rVV10 single point of a slab in our DFT code, 2 runs (105 to 120 atoms): 102 to 275 s each on 16 vCPUs (Intel Xeon).", "r²SCAN+rVV10 single point of a slab in our DFT code, with no result as it stopped with an error, 2 runs: 497 to 778 s each on 16 vCPUs (Intel Xeon)."]}